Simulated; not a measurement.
{"series": "Adsorption of the methylchlorosilanes on chlorinated rutile TiO₂(110), with 2.6 terminal Cl and 2.6 bridging Cl per nm²", "what_changes": "the number of Cl", "about": "These values are gathered from the members' own records, and the series may have further members that aren't given here. A pair of members is compared in the methods that have both. The methods disagree on it if two put it in opposite orders, each by more than any stated margin, and it's otherwise too close to tell if one is within that margin. Signs are counted likewise. A percentage is null where the mean size is within the margin. Agreement between methods doesn't show that they're right.", "quantities": [{"quantity": "adsorption energy, in eV", "methods_and_checks": ["Plane-wave PAW DFT, with one adsorbate in a periodic slab's cell. A learned potential proposed the poses, r²SCAN+rVV10 relaxed the best, and the other functionals took its lowest structure, which they relaxed again on metals and left as it was elsewhere, so another form may be lower in them. Each value is for the lowest structure found in which the adsorbate stays whole, counted from the clean slab and the free adsorbate, and is negative for binding. A member that reacted in every start, or in effect in its lowest structure, is missing. Reactions weren't searched for and no barrier was calculated, so a member with no remark on a lower product may be only metastable too. Members can also differ in their cell, as each one's coverage shows, and unlike surfaces in their slab's thickness and in how fully they're ended."], "members": [{"member": "SiMe4", "note": "0.9 per nm²; C partly bonded to the surface's Ti at 2.82 Å; the search also met a lower product of a reaction, at -1.21 eV in r²SCAN+rVV10; its class is unchecked against measurements", "r²SCAN+rVV10": -0.64, "rev-vdW-DF2": -0.53, "RPBE-D3": -0.67, "HSE06-D3": -0.81, "ωB97M-V": -0.71}, {"member": "SiMe3Cl", "note": "0.9 per nm²; Cl bonded to the surface's Ti at 2.82 Å; its class is unchecked against measurements", "r²SCAN+rVV10": -0.8, "rev-vdW-DF2": -0.69, "RPBE-D3": -0.65, "HSE06-D3": -0.97, "ωB97M-V": -0.89}, {"member": "SiCl4", "note": "0.9 per nm²; Cl partly bonded to the surface's Ti at 3.10 Å; its class is unchecked against measurements", "r²SCAN+rVV10": -0.55, "rev-vdW-DF2": -0.46, "RPBE-D3": -0.46, "HSE06-D3": -0.74, "ωB97M-V": -0.63}], "agreement": {"margin": 0.05, "all methods": {"on_each_member's_sign": {"agree": 3, "disagree": 0}, "on_each_pair's_order": {"agree": 2, "disagree": 0, "too_close_to_tell": 1}}, "rev-vdW-DF2 against r²SCAN+rVV10": {"on_each_member's_sign": {"agree": 3, "disagree": 0}, "on_each_pair's_order": {"agree": 3, "disagree": 0}, "mean_difference": 0.103, "mean_absolute_difference_as_percent_of_the_mean_size": 15.6, "mean_absolute_difference_in_changes_between_members_as_percent_of_their_mean_size": 8.0}, "RPBE-D3 against r²SCAN+rVV10": {"on_each_member's_sign": {"agree": 3, "disagree": 0}, "on_each_pair's_order": {"agree": 2, "disagree": 0, "too_close_to_tell": 1}, "mean_difference": 0.07, "mean_absolute_difference_as_percent_of_the_mean_size": 13.6, "mean_absolute_difference_in_changes_between_members_as_percent_of_their_mean_size": 72.0}, "HSE06-D3 against r²SCAN+rVV10": {"on_each_member's_sign": {"agree": 3, "disagree": 0}, "on_each_pair's_order": {"agree": 3, "disagree": 0}, "mean_difference": -0.177, "mean_absolute_difference_as_percent_of_the_mean_size": 26.6, "mean_absolute_difference_in_changes_between_members_as_percent_of_their_mean_size": 8.0}, "ωB97M-V against r²SCAN+rVV10": {"on_each_member's_sign": {"agree": 3, "disagree": 0}, "on_each_pair's_order": {"agree": 3, "disagree": 0}, "mean_difference": -0.08, "mean_absolute_difference_as_percent_of_the_mean_size": 12.1, "mean_absolute_difference_in_changes_between_members_as_percent_of_their_mean_size": 8.0}}}]}